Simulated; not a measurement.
{"formula": "CsZn4Sb3O12", "space_group": "R3", "property": "band gap", "method": {"name": "HSE06, without phonons or spin–orbit coupling, but for the values that name the coupling", "program": "dft", "known_error": "In our tests on 31 oxides and halides of Zn, Cd, Ga, In, Ge, Sn or Sb, HSE06's gap was nearly always narrower than the measured one, by 0.55 eV on average."}, "notes": ["HSE06's band edges were sought on its k-mesh, at points where the ground state's bands lie at or near their edges, and where its own levels pointed to a narrower gap. So a place that symmetry doesn't fix is usually taken from those bands, and is only rough.", "The change that spin–orbit coupling makes to the gap is from HSE06 made self-consistent with it.", "Coordinates of k are in the reciprocal axes of the conventional cell."], "values": {"band_gap_eV": 3.53, "gap_type": "indirect", "valence_top_at": "near k = (0.22, 0.78, 0.28)", "conduction_bottom_at": "Γ", "least_direct_gap_eV": 3.74, "least_direct_gap_at": "Γ", "band_gap_with_spin_orbit_eV": 3.51, "least_direct_gap_with_spin_orbit_eV": 3.7}, "structure": {"cell": {"a": 11.005, "c": 7.337}, "sites": [["Cs", "3a", 0, 0, 0.0003], ["Zn", "3a", 0, 0, 0.4889], ["Zn", "9b", 0.1147, 0.3638, 0.8996], ["Sb", "9b", 0.0189, 0.5737, 0.1427], ["O", "9b", 0.0145, 0.6076, 0.6427], ["O", "9b", 0.0546, 0.181, 0.3448], ["O", "9b", 0.1185, 0.3774, 0.6319], ["O", "9b", 0.1792, 0.6977, 0.3105]], "relaxed_in": "r²SCAN", "starting_structure": "a guess, made by putting other elements into another crystal's structure, and relaxing or resizing it with learned potentials"}, "ground_state": {"method": "r²SCAN", "program": "dft", "energy_above_hull_meV_per_atom": 1, "band_gap_eV": 2.35, "band_gap_with_spin_orbit_eV": 2.34, "magnetic_order": "none"}, "run_times": {"this_property": ["HSE06 single point with band energies, 2 runs (20 atoms): 23 s (32 k-points, bands at 1 k-point) and 52 s (3×3×3 k-mesh, bands at 2 k-points) on 16 vCPUs.", "HSE06+SOC single point with band energies (20 atoms, 3×3×3 k-mesh, bands at 2 k-points): 3.5 min on 32 vCPUs (Intel Xeon).", "Together these used 2.2 vCPU-hours."]}}